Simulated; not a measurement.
{"title": "Ordered monolayers of R–PO(OH)₂ (R = 1H,1H,2H,2H-perfluorohexyl) on bare monoclinic HfO₂(-111)", "method": "Plane-wave PAW DFT in VASP 6.6.1, at 0 K with no vibrations. rev-vdW-DF2 relaxed the structures, and r²SCAN+rVV10, optB88-vdW and BEEF-vdW are single points on those. The three vdW-DFs use VASP's recommended PAW datasets at 500 eV, and r²SCAN+rVV10 harder ones at 600 eV. The single points have real-space projectors, a dipole correction and on a metal a finer mesh of k-points than the relaxations. Smearing is Gaussian, of 0.15 eV on a metal and otherwise 0.03, and energies are extrapolated to none. At each density, rigid molecules with extended chains were packed from random starts, the learned potential PET-MAD-S with D3 relaxed and varied the best of those, and DFT relaxed the lowest few. The free molecule is the lowest of up to four conformers, with its chain extended. A second search on the potential began from the lowest arrangements of the heads and their protons that it had found with ethyl tails.", "known_errors": "This kind of calculation missed our marks against measured monolayers, each of which was compared at its measured density, or else at the one with the lowest energy per molecule. For 33 layers the change of work function was off by 0.5 to 0.6 eV (69 to 87%, by the functional), mostly too negative, which is about as poor as guessing one value. Only 8 of those were measured from a clean face, and there rev-vdW-DF2 was off by 0.4 eV (56%). The tilts of 22 were off by 23° (109%), mostly too large. The thicknesses of 13 were off by 18%, and the densities of 18 by 19%, both mostly too small. The energies are unchecked. A second, harder search of 55 random layers found a packing over 0.1 eV lower for 3 of them, by up to 0.3 eV (16%). It moved their changes of work function, which depend strongly on the packing, by about 0.14 eV (12%) on average, and by up to 1.6 eV. Finer k-points moved 16 layers' energies by at most 0.02 eV (0.3% on average). The layer is a perfect crystal with at most three molecules in its cell, on a flat face. So small a cell can space the heads unevenly, which overstates a layer's crowding. A real layer has disordered chains, domains and pinholes, and may rebuild the face, as thiolates do on Cu, Ag and Au by binding adatoms. The search started from the stated form of the head, with acidic protons free to move, so another form may be lower. No barrier to forming the layer, or to its falling apart, was calculated. The energies leave out the entropy that a gas loses on binding, and any solvent, so they don't by themselves say which density forms. ", "face": {"name": "bare monoclinic HfO₂(-111)", "made": "The slab was cut from the bulk crystal, with 3 trilayers, of which the lowest is held. Its back is bare and relaxed. It keeps the lattice constants of r²SCAN+rVV10, and was relaxed again in each layer's own cell."}, "molecule": {"formula": "C₆H₆F₉O₃P", "smiles": "OP(=O)(O)CCC(F)(F)C(F)(F)C(F)(F)C(F)(F)F", "R": "1H,1H,2H,2H-perfluorohexyl"}, "equation": "R–PO(OH)₂ → RPO₃H* + H*", "notation": "* marks what is on the face, and a negative energy is downhill from the clean face and the gas. The H* is on one of the face's anions. A tilt is from the face's normal, and the thickness runs from the clean face's highest atom to each molecule's highest, both other than H, and is averaged over the cell's molecules. The change of work function is that of the vacuum level over the face, against that under the slab. It leaves out band bending.", "layers": [{"molecules_per_nm²": 3.44, "area_per_molecule_Å²": 29.1, "molecules_in_the_cell": 3, "k_points": "2×2", "energy_of_the_equation_per_molecule_eV": {"rev-vdW-DF2": -3.58, "r²SCAN+rVV10": -4.0, "optB88-vdW": -3.99, "BEEF-vdW": -3.11}, "energy_per_area_in_rev-vdW-DF2_eV_per_nm²": -12.3, "change_of_work_function_eV": {"rev-vdW-DF2": 0.07, "r²SCAN+rVV10": 0.12, "optB88-vdW": 0.08, "BEEF-vdW": 0.18}, "tilt_of_each_tail_degrees": [37, 43, 37], "thickness_Å": 9.3, "gauche_bonds_within_the_cell's_tails": 0, "each_molecule's_bonds_to_the_face_Å": ["O–Hf 2.14, O–Hf 2.33", "O–Hf 2.11, O–Hf 2.20", "O–Hf 2.19, O–Hf 2.22"], "packings_relaxed_with_the_potential": 478, "DFT's_other_packings_above_it_eV_per_molecule": [0.09, 0.19]}, {"molecules_per_nm²": 2.29, "area_per_molecule_Å²": 43.7, "molecules_in_the_cell": 1, "k_points": "3×3", "energy_of_the_equation_per_molecule_eV": {"rev-vdW-DF2": -4.06, "r²SCAN+rVV10": -4.56, "optB88-vdW": -4.39, "BEEF-vdW": -3.49}, "energy_per_area_in_rev-vdW-DF2_eV_per_nm²": -9.3, "change_of_work_function_eV": {"rev-vdW-DF2": -0.01, "r²SCAN+rVV10": 0.05, "optB88-vdW": 0.01, "BEEF-vdW": 0.11}, "tilt_of_each_tail_degrees": [61], "thickness_Å": 7.0, "gauche_bonds_within_the_cell's_tails": 0, "each_molecule's_bonds_to_the_face_Å": ["O–Hf 2.11, O–Hf 2.12, O–Hf 2.27"], "packings_relaxed_with_the_potential": 240, "DFT's_other_packings_above_it_eV_per_molecule": [0.06, 0.08, 0.09], "notes_on_the_results": {"doubts": ["Protons moved as it relaxed. In each cell the molecules have given 2 to the face, where by the equation they give 1. The values are of the relaxed structure."]}}], "between_the_densities": {"molecules_per_nm²_with_the_lowest_energy_per_molecule": {"rev-vdW-DF2": 2.29, "r²SCAN+rVV10": 2.29, "optB88-vdW": 2.29, "BEEF-vdW": 2.29}, "one_density_is_within_0.05_eV_of_the_lowest_in_every_method": true, "energy_of_each_added_molecule_eV": {"from 2.29 to 3.44 per nm²": {"rev-vdW-DF2": -2.6, "r²SCAN+rVV10": -2.9, "optB88-vdW": -3.2, "BEEF-vdW": -2.3}}, "note": "An added molecule's energy is a small difference between two layers, which magnifies their errors several times."}, "structure_of_one_layer": {"molecules_per_nm²": 3.44, "cell_Å": [[-11.87, 0.0, 0.0], [-0.66, -7.355, 0.0], [0.0, 0.0, 36.0]], "atoms_Å": ["O -10.21 -0.50 1.00 held", "O -1.94 -6.94 1.45 held", "O -1.88 -3.18 1.55 held", "Hf -8.69 -1.37 1.90 held", "O -4.37 -6.73 1.95 held", "Hf -2.47 -1.12 2.16 held", "Hf -6.28 -7.26 2.45 held", "O -4.49 -1.69 2.14 held", "Hf -5.69 -3.36 2.42 held", "O -0.44 -1.58 2.94 held", "O -6.84 -1.47 3.15 held", "O -9.62 -0.62 3.49 held", "O -2.54 -0.79 4.13", "O -5.89 -7.19 4.50", "O -6.03 -3.41 4.75", "Hf -0.79 -1.65 5.05", "O -2.05 -3.26 5.26", "Hf -6.55 -1.42 5.28", "Hf -9.61 -0.17 5.47", "O -8.48 -1.99 5.56", "Hf -4.14 -7.25 5.77", "O -4.45 -1.87 6.05", "O -5.32 -5.45 6.28", "O -1.76 -0.78 6.63", "O -6.47 -0.94 7.29", "O -9.29 -0.10 7.62", "O -3.77 0.08 7.91", "Hf -4.82 -2.00 8.10", "O -6.06 -3.56 8.42", "Hf -4.99 -5.37 8.49", "Hf -1.73 -0.49 8.67", "O -0.59 -2.25 8.68", "Hf -7.57 -0.15 8.86", "O -8.45 -2.12 8.94", "O -3.06 -2.03 9.09", "O -5.81 -1.20 9.86", "O -4.61 -4.18 1.00 held", "O -7.55 -3.26 1.45 held", "O -8.15 -6.86 1.55 held", "Hf -3.09 -5.05 1.90 held", "O -9.97 -3.05 1.95 held", "Hf -8.74 -4.80 2.16 held", "Hf -11.89 -3.58 2.45 held", "O -10.76 -5.37 2.14 held", "Hf -11.95 -7.04 2.42 held", "O -6.70 -5.26 2.94 held", "O -1.23 -5.15 3.15 held", "O -4.02 -4.29 3.49 held", "O -8.80 -4.45 4.13", "O -11.50 -3.51 4.51", "O -12.30 -7.08 4.73", "Hf -7.05 -5.33 5.06", "O -8.32 -6.93 5.20", "Hf -0.94 -5.10 5.30", "Hf -4.00 -3.89 5.49", "O -2.88 -5.69 5.53", "Hf -9.75 -3.57 5.75", "O -10.76 -5.52 6.05", "O -10.90 -1.74 6.26", "O -8.05 -4.48 6.63", "O -0.95 -4.73 7.37", "O -3.67 -3.92 7.66", "O -10.14 -3.67 7.86", "Hf -11.07 -5.63 8.19", "O -12.31 -7.23 8.51", "Hf -10.49 -1.68 8.43", "Hf -8.08 -4.12 8.65", "O -6.90 -5.97 8.72", "Hf -1.89 -3.76 8.94", "O -2.91 -5.73 9.41", "O -9.32 -5.66 9.27", "O -12.08 -4.78 9.85", "O -5.15 -5.20 10.62", "P -6.33 -4.88 11.56", "O -7.41 -4.00 10.88", "O -6.97 -6.17 12.20", "C -5.60 -4.05 12.98", "C -6.54 -3.76 14.16", "C -6.02 -2.57 14.93", "F -4.73 -2.81 15.36", "F -5.97 -1.45 14.12", "C -6.90 -2.20 16.17", "F -8.17 -1.97 15.70", "F -6.93 -3.29 17.00", "C -6.48 -0.96 17.00", "F -5.19 -1.10 17.41", "F -6.58 0.15 16.20", "C -7.33 -0.66 18.27", "F -6.88 0.48 18.84", "F -8.64 -0.49 17.96", "F -7.23 -1.66 19.17", "H -11.71 -4.37 10.65", "H -4.75 -4.68 13.30", "H -5.16 -3.12 12.58", "H -7.57 -3.52 13.83", "H -6.60 -4.63 14.84", "O -8.88 -2.32 12.37", "P -9.38 -1.06 11.56", "O -8.15 -0.31 10.98", "O -10.43 -1.45 10.52", "C -10.26 0.02 12.67", "C -9.55 0.62 13.89", "C -10.21 1.94 14.24", "F -9.82 2.91 13.33", "F -11.58 1.85 14.12", "C -9.88 2.44 15.67", "F -10.27 1.48 16.56", "F -8.51 2.57 15.75", "C -10.53 3.79 16.12", "F -10.03 4.79 15.33", "F -11.88 3.73 15.93", "C -10.30 4.18 17.62", "F -10.68 5.46 17.80", "F -11.05 3.39 18.42", "F -9.00 4.05 17.97", "H -4.47 -1.28 10.97", "H -10.60 0.82 11.98", "H -11.17 -0.51 12.98", "H -9.61 -0.07 14.75", "H -8.48 0.82 13.70", "O -2.01 -3.23 11.09", "P -2.35 -1.82 11.61", "O -1.70 -0.65 10.85", "O -3.92 -1.57 11.76", "C -1.90 -1.74 13.35", "C -2.34 -0.40 13.97", "C -2.01 -0.30 15.44", "F -2.49 -1.39 16.13", "F -0.63 -0.30 15.62", "C -2.59 0.98 16.10", "F -2.12 2.07 15.42", "F -3.95 0.96 15.93", "C -2.29 1.18 17.62", "F -2.76 0.11 18.32", "F -0.94 1.26 17.80", "C -2.91 2.46 18.27", "F -2.54 2.50 19.57", "F -2.48 3.58 17.67", "F -4.26 2.42 18.21", "H -8.36 -2.98 11.81", "H -2.39 -2.58 13.86", "H -0.81 -1.90 13.44", "H -1.86 0.45 13.45", "H -3.43 -0.29 13.85", "H -6.27 -1.94 10.33", "H -2.95 -5.87 10.38", "H -7.00 0.64 11.71"]}, "run_times": ["rev-vdW-DF2 relaxation of a molecule in VASP, with the learned potential PET-MAD-S choosing the steps, 4 runs (25 atoms): 534 to 1,368 s each on 32 vCPUs (AMD EPYC, Intel Xeon).", "single points of a molecule in VASP, in rev-vdW-DF2, optB88-vdW, BEEF-vdW (25 atoms): 725 s on 32 vCPUs (AMD EPYC).", "single points of a molecule in VASP, in r²SCAN+rVV10 (25 atoms): 370 s on 32 vCPUs (AMD EPYC).", "search over packings with the learned potential PET-MAD-S and D3, 10 runs (111 to 147 atoms): 916 to 2,311 s each on 32 vCPUs (AMD EPYC, Intel Xeon).", "rev-vdW-DF2 relaxation in VASP, with the learned potential PET-MAD-S choosing the steps, 10 runs (61 to 147 atoms): 320 to 2,155 s each on 32 vCPUs (AMD EPYC, Intel Xeon).", "single points in VASP, in rev-vdW-DF2, optB88-vdW, BEEF-vdW, 3 runs (61 to 147 atoms): 592 to 1,195 s each on 32 vCPUs (AMD EPYC, Intel Xeon).", "single points in VASP, in r²SCAN+rVV10, 4 runs (36 to 147 atoms): 1,269 to 2,392 s each on 32 vCPUs (AMD EPYC).", "single points in VASP, in rev-vdW-DF2, with spin, 2 runs (61 to 147 atoms): 374 to 1,109 s each on 32 vCPUs (AMD EPYC).", "search over packings with the learned potential PET-MAD-S and D3, 11 runs (49 to 61 atoms): 281 to 687 s each on 16 vCPUs (AMD EPYC).", "rev-vdW-DF2 relaxation in VASP, with the learned potential PET-MAD-S choosing the steps, 2 runs (36 atoms): 461 to 818 s each on 16 vCPUs (AMD EPYC, Intel Xeon).", "single points in VASP, in rev-vdW-DF2, optB88-vdW, BEEF-vdW (36 atoms): 701 s on 16 vCPUs (AMD EPYC)."]}